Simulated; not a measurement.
{"formula": "ZrW2O8", "space_group": "C2/m", "property": "Bader charges", "method": {"name": "r²SCAN+rVV10, with Bader's analysis of the density", "program": "our DFT code", "known_error": "In our tests on over 100 crystals, our DFT code's and VASP's mean charges of an element differed by 0.01 e in the median, and by about 0.3 e at most, in perchlorates, where our DFT code's match a calculation with all the electrons."}, "notes": ["Sites are numbered by element in the order of the structure's list, and are given only where an element's atoms differ by 0.05 e or more.", "A Bader charge is not an oxidation state: in a salt it's usually smaller, and in an alloy it also counts how the atoms share the space.", "Our own script averages the atoms' charges, and gives any maximum of the density on a bond between two like atoms of a non-metal or metalloid to those atoms.", "The values leave out spin–orbit coupling.", "The remaining notes are on the crystal's structure and ground state.", "In a wide-gap oxide of Ti, V, Nb, Ta, Mo or W, the gap in r²SCAN+rVV10 is typically 0 to 15% below the measured edge of absorption, by our tests."], "caution": "The crystal's structure or ground state is in some doubt; see the notes after the results.", "values": {"mean_charges_e": {"Zr": 2.79, "W": 3.04, "O": -1.11}, "charges_of_unlike_sites_e": {"O1": -1.12, "O2": -1.04, "O3": -1.14}, "mean_basin_volumes_Å3": {"Zr": 10.1, "W": 10.6, "O": 15.7}}, "structure": {"cell": {"a": 9.523, "b": 6.073, "c": 5.46, "beta": 95.55}, "sites": [["Zr", "2a", 0, 0, 0], ["W", "4i", 0.3552, 0, 0.3163], ["O", "4i", 0.1661, 0, 0.2845], ["O", "4i", 0.3981, 0, 0.6372], ["O", "8j", 0.1081, 0.2425, 0.8289]], "relaxed_in": "r²SCAN+rVV10", "starting_structure": "a guess, made by putting other elements into another crystal's structure, and relaxing or resizing it with learned potentials"}, "ground_state": {"method": "r²SCAN+rVV10", "program": "our DFT code", "energy_above_hull_meV_per_atom": 63, "magnetic_order": "none"}, "notes_on_the_results": {"notes": ["The remaining notes are on the crystal's structure and ground state.", "The crystal's relaxation moved far from the starting structure.", "The crystal's strongest bonds, judged by their lengths, formed layers before its relaxation, and now form a three-dimensional network."]}, "run_times": {"this_property": ["Our DFT code, r²SCAN+rVV10 single point with Bader charges (11 atoms, 240 k-points): 10 s on 16 vCPUs (AMD EPYC)."]}}